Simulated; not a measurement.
{"series": "Ordered monolayers: R = undecyl; bare wurtzite ZnO(10-10); 4.47 molecules per nm²", "what_changes": "the head", "about": "These values are gathered from the members' own records, and the series may have further members that aren't given here. A pair of members is compared in the methods that have both. The methods disagree on it if two put it in opposite orders, each by more than any stated margin, and it's otherwise too close to tell if one is within that margin. Signs are counted likewise. A percentage is null where the mean size is within the margin. Agreement between methods doesn't show that they're right.", "quantities": [{"quantity": "the energy of the equation, per molecule, in eV", "methods_and_checks": ["Plane-wave PAW DFT in VASP 6.6.1, at 0 K with no vibrations. rev-vdW-DF2 relaxed the structures, and r²SCAN+rVV10, optB88-vdW and BEEF-vdW are single points on those. These calculations missed our marks against measured monolayers, as their changes of work function are off by 69 to 87%, mostly too negative, and their energies are unchecked. A second, harder search of 55 random layers found a packing over 0.1 eV lower for 3 of them, by up to 0.3 eV (16%). It moved their changes of work function, which depend strongly on the packing, by about 0.14 eV (12%) on average, and by up to 1.6 eV."], "members": [{"member": "R–COOH → RCOO* + H*", "rev-vdW-DF2": -2.78, "r²SCAN+rVV10": -2.93, "optB88-vdW": -3.27, "BEEF-vdW": -2.56}, {"member": "R–SH → RS* + H*", "rev-vdW-DF2": -2.58, "r²SCAN+rVV10": -2.73, "optB88-vdW": -3.01, "BEEF-vdW": -2.2}], "agreement": {"margin": 0.1, "all methods": {"on_each_member's_sign": {"agree": 2, "disagree": 0}, "on_each_pair's_order": {"agree": 1, "disagree": 0}}, "r²SCAN+rVV10 against rev-vdW-DF2": {"on_each_member's_sign": {"agree": 2, "disagree": 0}, "on_each_pair's_order": {"agree": 1, "disagree": 0}, "mean_difference": -0.15, "mean_absolute_difference_as_percent_of_the_mean_size": 5.6, "mean_absolute_difference_in_changes_between_members_as_percent_of_their_mean_size": 0.0}, "optB88-vdW against rev-vdW-DF2": {"on_each_member's_sign": {"agree": 2, "disagree": 0}, "on_each_pair's_order": {"agree": 1, "disagree": 0}, "mean_difference": -0.46, "mean_absolute_difference_as_percent_of_the_mean_size": 17.2, "mean_absolute_difference_in_changes_between_members_as_percent_of_their_mean_size": 30.0}, "BEEF-vdW against rev-vdW-DF2": {"on_each_member's_sign": {"agree": 2, "disagree": 0}, "on_each_pair's_order": {"agree": 1, "disagree": 0}, "mean_difference": 0.3, "mean_absolute_difference_as_percent_of_the_mean_size": 11.2, "mean_absolute_difference_in_changes_between_members_as_percent_of_their_mean_size": 80.0}}}, {"quantity": "the change of work function, in eV", "methods_and_checks": ["Plane-wave PAW DFT in VASP 6.6.1, at 0 K with no vibrations. rev-vdW-DF2 relaxed the structures, and r²SCAN+rVV10, optB88-vdW and BEEF-vdW are single points on those. These calculations missed our marks against measured monolayers, as their changes of work function are off by 69 to 87%, mostly too negative, and their energies are unchecked. A second, harder search of 55 random layers found a packing over 0.1 eV lower for 3 of them, by up to 0.3 eV (16%). It moved their changes of work function, which depend strongly on the packing, by about 0.14 eV (12%) on average, and by up to 1.6 eV."], "members": [{"member": "R–COOH → RCOO* + H*", "rev-vdW-DF2": -0.6, "r²SCAN+rVV10": -0.52, "optB88-vdW": -0.58, "BEEF-vdW": -0.44}, {"member": "R–SH → RS* + H*", "rev-vdW-DF2": -0.83, "r²SCAN+rVV10": -0.76, "optB88-vdW": -0.83, "BEEF-vdW": -0.71}], "agreement": {"margin": 0.3, "all methods": {"on_each_member's_sign": {"agree": 2, "disagree": 0}, "on_each_pair's_order": {"agree": 0, "disagree": 0, "too_close_to_tell": 1}}, "r²SCAN+rVV10 against rev-vdW-DF2": {"on_each_member's_sign": {"agree": 2, "disagree": 0}, "on_each_pair's_order": {"agree": 0, "disagree": 0, "too_close_to_tell": 1}, "mean_difference": 0.075, "mean_absolute_difference_as_percent_of_the_mean_size": 10.5, "mean_absolute_difference_in_changes_between_members_as_percent_of_their_mean_size": null}, "optB88-vdW against rev-vdW-DF2": {"on_each_member's_sign": {"agree": 2, "disagree": 0}, "on_each_pair's_order": {"agree": 0, "disagree": 0, "too_close_to_tell": 1}, "mean_difference": 0.01, "mean_absolute_difference_as_percent_of_the_mean_size": 1.4, "mean_absolute_difference_in_changes_between_members_as_percent_of_their_mean_size": null}, "BEEF-vdW against rev-vdW-DF2": {"on_each_member's_sign": {"agree": 2, "disagree": 0}, "on_each_pair's_order": {"agree": 0, "disagree": 0, "too_close_to_tell": 1}, "mean_difference": 0.14, "mean_absolute_difference_as_percent_of_the_mean_size": 19.6, "mean_absolute_difference_in_changes_between_members_as_percent_of_their_mean_size": null}}}]}